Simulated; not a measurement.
{"series": "Pairs of an interstitial H with a defect on a site of Al in wurtzite AlN, at the charge -1", "what_changes": "the partner", "about": "These values are gathered from the members' own records, and the series may have further members that aren't given here. A pair of members is compared in the methods that have both. The methods disagree on it if two put it in opposite orders, each by more than any stated margin, and it's otherwise too close to tell if one is within that margin. Signs are counted likewise. A percentage is null where the mean size is within the margin. Agreement between methods doesn't show that they're right.", "quantities": [{"quantity": "the relaxation volume with the Fermi level tied to the valence band's edge, in Å³", "methods_and_checks": ["Plane-wave PAW DFT, from supercells' stresses, with each method on its own lattice. Against measurements, and as a share of their mean size, HSE06 missed the volumes of 12 dopants in Si, Ge, GaAs and diamond by 20% on average, the pressure shifts of 16 levels in Si, Ge, GaAs and InP by 19%, and the traceless dipoles of 6 defects in Si and diamond by 26%, with every clear sign right. Most of those levels' shifts are largely the band's own. No other host was checked, and so no oxide or nitride."], "members": [{"member": "B on a site of Al", "HSE06": -1.8, "DD-r²SCAN": -1.7, "r²SCAN": -1.8}, {"member": "Hf on a site of Al", "HSE06": 13.2, "DD-r²SCAN": 13.2, "r²SCAN": 13.1}, {"member": "Li on a site of Al", "HSE06": 5.4, "DD-r²SCAN": 5.3, "r²SCAN": 5.3}, {"member": "Sc on a site of Al", "HSE06": 10.7, "DD-r²SCAN": 10.8, "r²SCAN": 10.6}, {"member": "Ti on a site of Al", "HSE06": 8.5, "DD-r²SCAN": 8.6, "r²SCAN": 8.4}, {"member": "Y on a site of Al", "HSE06": 16.2, "DD-r²SCAN": 16.3, "r²SCAN": 16.3}, {"member": "Zr on a site of Al", "HSE06": 13.1, "DD-r²SCAN": 13.4, "r²SCAN": 13.3}, {"member": "a vacancy of Al", "HSE06": 3.2, "DD-r²SCAN": 3.2, "r²SCAN": 2.9}], "agreement": {"margin": 0.7, "all methods": {"on_each_member's_sign": {"agree": 8, "disagree": 0}, "on_each_pair's_order": {"agree": 27, "disagree": 0, "too_close_to_tell": 1}}, "DD-r²SCAN against HSE06": {"on_each_member's_sign": {"agree": 8, "disagree": 0}, "on_each_pair's_order": {"agree": 27, "disagree": 0, "too_close_to_tell": 1}, "mean_difference": 0.075, "mean_absolute_difference_as_percent_of_the_mean_size": 1.1, "mean_absolute_difference_in_changes_between_members_as_percent_of_their_mean_size": 1.8}, "r²SCAN against HSE06": {"on_each_member's_sign": {"agree": 8, "disagree": 0}, "on_each_pair's_order": {"agree": 27, "disagree": 0, "too_close_to_tell": 1}, "mean_difference": -0.05, "mean_absolute_difference_as_percent_of_the_mean_size": 1.4, "mean_absolute_difference_in_changes_between_members_as_percent_of_their_mean_size": 2.4}}}]}